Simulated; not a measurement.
{"formula": "Fr2NaAcBr6", "space_group": "Fm-3m", "property": "Bader charges", "method": {"name": "r²SCAN+rVV10, with Bader's analysis of the density", "program": "our DFT code", "known_error": "In our tests on over 100 crystals, our DFT code's and VASP's mean charges of an element differed by 0.01 e in the median, and by about 0.3 e at most, in perchlorates, where our DFT code's match a calculation with all the electrons."}, "notes": ["A Bader charge is not an oxidation state: in a salt it's usually smaller, and in an alloy it also counts how the atoms share the space.", "Our own script averages the atoms' charges, and gives any maximum of the density on a bond between two like atoms of a non-metal or metalloid to those atoms.", "The values leave out spin–orbit coupling.", "The remaining notes are on the crystal's structure and ground state.", "Nearly all the compounds of Fr from which the hull is built are copies of like elements' compounds, so a missing competing phase is likelier than usual.", "The gap of a halide in r²SCAN+rVV10 is typically 25 to 35% too narrow, by our tests."], "values": {"mean_charges_e": {"Fr": 0.88, "Na": 0.87, "Ac": 2.14, "Br": -0.8}, "mean_basin_volumes_Å3": {"Fr": 48.1, "Na": 8.8, "Ac": 24.5, "Br": 44.0}}, "structure": {"cell": {"a": 11.659}, "sites": [["Fr", "8c", 0.25, 0.25, 0.25], ["Na", "4a", 0, 0, 0], ["Ac", "4b", 0.5, 0.5, 0.5], ["Br", "24e", 0.2437, 0, 0]], "relaxed_in": "r²SCAN+rVV10", "starting_structure": "a guess, made by putting other elements into another crystal's structure, with its cell estimated from like compounds, by learned potentials and a fit to DFT's volumes"}, "ground_state": {"method": "r²SCAN+rVV10", "program": "our DFT code", "energy_above_hull_meV_per_atom": 33, "magnetic_order": "none"}, "run_times": {"this_property": ["Our DFT code, r²SCAN+rVV10 single point with Bader charges (10 atoms, 5×5×5 k-mesh): 36 s on 4 vCPUs (Intel Xeon)."]}}